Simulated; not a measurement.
{"series": "Diffusion of Cu as an interstitial, at charge +2, along grain boundaries of HfO2 (monoclinic)", "what_changes": "the boundary", "about": "These values are gathered from the members' own records, and the series may have further members that aren't given here. A pair of members is compared in the methods that have both. The methods disagree on it if two put it in opposite orders, each by more than any stated margin, and it's otherwise too close to tell if one is within that margin. Signs are counted likewise. A percentage is null where the mean size is within the margin. Agreement between methods doesn't show that they're right.", "quantities": [{"quantity": "migration barrier in the easiest direction, in eV", "methods_and_checks": ["r²SCAN forms and saddles in the DFT code, from a learned potential's search, with the other methods as single points on those structures, scaled to their own lattices. They're at 0 K, with one defect in a small periodic cell. Each migration barrier counts from the lowest state in its own cell, so a boundary that binds the mover can have a higher one than the crystal and still carry more. A migration barrier leaves out the cost of forming the defect. A charged cell has no correction for its images. No antisites were sought. DD-PBE0 is a dielectric-dependent hybrid, whose share of exact exchange, 0.22, is one over r²SCAN's electronic permittivity of the host. This sort missed its lab check, of migration barriers in oxides. The mean error of r²SCAN was 2.69 eV for 6 measured activation energies, none in HfO₂ (75% of their size, with all of ours too low). Differences between movers in one oxide were off by 2.33 eV, or 166% of their measured size. A measured one can include the cost of forming the defect, which a migration barrier doesn't."], "members": [{"member": "(110) twin boundary", "r²SCAN": 2.43, "HSE06": 2.46, "DD-PBE0": 2.45, "PBEsol": 2.21}, {"member": "(101) twin boundary", "r²SCAN": 2.2, "HSE06": 2.4, "DD-PBE0": 2.35, "PBEsol": 1.97}, {"member": "(011) twin boundary", "note": "For Cu as an interstitial, at the boundary: its lowest form also has O of the clean cell over 0.7 Å from any site, as when the guest pushes an atom aside or takes its place. The relaxed hops of its routes don't pass that form, so its barriers assume equilibrium between the forms, and leaving it may take more. For Cu as an interstitial, at the boundary: it probably lies lower just beyond the searched zone, so it may not stay at the boundary. For Cu as an interstitial, at the boundary: the two grains differ in potential, which draws its charge to one side, and which a real boundary's space charge would partly screen.", "r²SCAN": 2.62, "HSE06": 2.78, "DD-PBE0": 2.74, "PBEsol": 2.5}, {"member": "(-111) twin boundary", "note": "For Cu as an interstitial, at the boundary: the two grains differ in potential, which draws its charge to one side, and which a real boundary's space charge would partly screen.", "r²SCAN": 2.67, "HSE06": 2.86, "DD-PBE0": 2.81, "PBEsol": 2.46}], "agreement": {"margin": 0.05, "all methods": {"on_each_member's_sign": {"agree": 4, "disagree": 0}, "on_each_pair's_order": {"agree": 5, "disagree": 0, "too_close_to_tell": 1}}, "HSE06 against r²SCAN": {"on_each_member's_sign": {"agree": 4, "disagree": 0}, "on_each_pair's_order": {"agree": 5, "disagree": 0, "too_close_to_tell": 1}, "mean_difference": 0.145, "mean_absolute_difference_as_percent_of_the_mean_size": 5.8, "mean_absolute_difference_in_changes_between_members_as_percent_of_their_mean_size": 33.8}, "DD-PBE0 against r²SCAN": {"on_each_member's_sign": {"agree": 4, "disagree": 0}, "on_each_pair's_order": {"agree": 5, "disagree": 0, "too_close_to_tell": 1}, "mean_difference": 0.108, "mean_absolute_difference_as_percent_of_the_mean_size": 4.3, "mean_absolute_difference_in_changes_between_members_as_percent_of_their_mean_size": 25.6}, "PBEsol against r²SCAN": {"on_each_member's_sign": {"agree": 4, "disagree": 0}, "on_each_pair's_order": {"agree": 5, "disagree": 0, "too_close_to_tell": 1}, "mean_difference": -0.195, "mean_absolute_difference_as_percent_of_the_mean_size": 7.9, "mean_absolute_difference_in_changes_between_members_as_percent_of_their_mean_size": 21.3}}}, {"quantity": "migration barrier in the easiest direction less the perfect crystal's, in eV", "methods_and_checks": ["r²SCAN forms and saddles in the DFT code, from a learned potential's search, with the other methods as single points on those structures, scaled to their own lattices. They're at 0 K, with one defect in a small periodic cell. Each migration barrier counts from the lowest state in its own cell, so a boundary that binds the mover can have a higher one than the crystal and still carry more. A migration barrier leaves out the cost of forming the defect. A charged cell has no correction for its images. No antisites were sought. DD-PBE0 is a dielectric-dependent hybrid, whose share of exact exchange, 0.22, is one over r²SCAN's electronic permittivity of the host. This sort missed its lab check, of migration barriers in oxides. The mean error of r²SCAN was 2.69 eV for 6 measured activation energies, none in HfO₂ (75% of their size, with all of ours too low). Differences between movers in one oxide were off by 2.33 eV, or 166% of their measured size. A measured one can include the cost of forming the defect, which a migration barrier doesn't."], "members": [{"member": "(110) twin boundary", "r²SCAN": -0.75, "HSE06": -0.87, "DD-PBE0": -0.84, "PBEsol": -0.71}, {"member": "(101) twin boundary", "r²SCAN": -0.98, "HSE06": -0.93, "DD-PBE0": -0.94, "PBEsol": -0.96}, {"member": "(011) twin boundary", "note": "For Cu as an interstitial, at the boundary: its lowest form also has O of the clean cell over 0.7 Å from any site, as when the guest pushes an atom aside or takes its place. The relaxed hops of its routes don't pass that form, so its barriers assume equilibrium between the forms, and leaving it may take more. For Cu as an interstitial, at the boundary: it probably lies lower just beyond the searched zone, so it may not stay at the boundary. For Cu as an interstitial, at the boundary: the two grains differ in potential, which draws its charge to one side, and which a real boundary's space charge would partly screen.", "r²SCAN": -0.56, "HSE06": -0.56, "DD-PBE0": -0.55, "PBEsol": -0.43}, {"member": "(-111) twin boundary", "note": "For Cu as an interstitial, at the boundary: the two grains differ in potential, which draws its charge to one side, and which a real boundary's space charge would partly screen.", "r²SCAN": -0.51, "HSE06": -0.48, "DD-PBE0": -0.48, "PBEsol": -0.47}], "agreement": {"margin": 0.05, "all methods": {"on_each_member's_sign": {"agree": 4, "disagree": 0}, "on_each_pair's_order": {"agree": 5, "disagree": 0, "too_close_to_tell": 1}}, "HSE06 against r²SCAN": {"on_each_member's_sign": {"agree": 4, "disagree": 0}, "on_each_pair's_order": {"agree": 5, "disagree": 0, "too_close_to_tell": 1}, "mean_difference": -0.01, "mean_absolute_difference_as_percent_of_the_mean_size": 7.1, "mean_absolute_difference_in_changes_between_members_as_percent_of_their_mean_size": 33.7}, "DD-PBE0 against r²SCAN": {"on_each_member's_sign": {"agree": 4, "disagree": 0}, "on_each_pair's_order": {"agree": 5, "disagree": 0, "too_close_to_tell": 1}, "mean_difference": -0.0025, "mean_absolute_difference_as_percent_of_the_mean_size": 6.1, "mean_absolute_difference_in_changes_between_members_as_percent_of_their_mean_size": 25.6}, "PBEsol against r²SCAN": {"on_each_member's_sign": {"agree": 4, "disagree": 0}, "on_each_pair's_order": {"agree": 5, "disagree": 0, "too_close_to_tell": 1}, "mean_difference": 0.0575, "mean_absolute_difference_as_percent_of_the_mean_size": 8.2, "mean_absolute_difference_in_changes_between_members_as_percent_of_their_mean_size": 20.6}}}]}